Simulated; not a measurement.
{"material": "P4₂/nmc HfO₂(100) on I-4 Cu₂ZnSnS₄(100)", "family": "junctions of semiconductors and insulators", "design": {"substrate": "Cu2ZnSnS4", "film": "HfO2 P4_2/nmc", "fit": 1}, "method": "One abrupt interface between two stoichiometric slabs in vacuum, at 0 K, with the film strained to the substrate. Indices are on the axes of each space group's standard setting. Each crystal was relaxed beforehand in r²SCAN+rVV10 in VASP. The learned potential PET-MAD ranked its faces and endings, and with D3 chose the arrangement, and but for magnetic metals and some other magnets set the film's thinning and inner displacements and each slab's far face, which DFT holds as they are. r²SCAN+rVV10 in our DFT code (PAW, 480 eV, dipole correction) relaxed up to 6 Å on each side of the interface, and the same atoms of each slab alone, for up to three pairs of endings. The values are those of the pair with the highest work of separation less the cost of its two cuts, which is the potential's less what the bare slabs gain in DFT. Band edges are those of the unstrained bulk crystals in HSE06, plus any spin–orbit shift from r²SCAN in VASP, lined up by the atoms' potentials in each slab's middle, and followed to the interface along any field there.", "check_against_measurements": {"summary": "The valence offsets were compared with published measurements on 103 pairs, whatever face was measured, and the conduction offsets on 40, many of them derived from measured gaps. They were 0.91 and 0.93 eV off (root mean square). Half of the valence offsets were within 0.38 eV, but 19 missed by over 1 eV, and the worst by 3.9 eV. Sorted afterwards, those with a face that is said to be made neutral by a partly filled plane, or with a warning of a field, did no better than predicting no change, and those with a gap of over 6 eV were about 1.2 eV off. The work and the dipole are unchecked. About a fifth of the library was added after this comparison: most of its magnets, ordered alloys and semimetals, every crystal of over 24 atoms, and those with Pr, Nd or a noble gas.", "properties": {"valence offset": {"bar": "missed, with a mean error in a change of 0.92 eV, against a bar of 0.35 and 1.76 for predicting no change", "least_change_taken_as_resolved": "0.95 eV"}, "conduction offset": {"bar": "missed, with a mean error in a change of 0.70 eV, against a bar of 0.35 and 1.42 for predicting no change", "least_change_taken_as_resolved": "0.95 eV"}}}, "warnings": ["Nothing tests how far the two crystals would react in time, or whether this interface could be grown. Other faces, endings or oxygen contents can give very different values."], "caution": "Some of these results are doubtful; see the notes after them.", "substrate": {"formula": "Cu2ZnSnS4", "space_group": "I-4", "lattice_lengths_A": [5.396, 5.396, 10.769], "face": "(100)", "cells_in_the_ending": 1, "outer_planes_before_relaxing": "S₂, Cu₂ZnSn at 1.4 Å, S₄ at 2.8 Å (the cut goes through a plane of S₄, and leaves it partly filled, with S₂)", "on_the_relaxed_bare_face": "each element's outermost atom lies at a depth of 0.0 Å for S, 1.1 Å for Sn, 1.4 Å for Zn and 1.6 Å for Cu", "hse06_gap_eV": 1.33, "r2scan_rvv10_gap_without_spin_orbit_coupling_eV": 0.49, "spin_orbit_coupling_included": true, "bare_ionisation_energy_eV": 5.68, "bare_electron_affinity_eV": 4.36}, "film": {"formula": "HfO2", "space_group": "P4_2/nmc", "lattice_lengths_A": [3.564, 3.564, 5.152], "face": "(100)", "cells_in_the_ending": 1, "outer_planes_before_relaxing": "HfO₂, HfO₂ at 1.8 Å", "on_the_relaxed_bare_face": "each element's outermost atom lies at a depth of 0.0 Å for O and 0.4 Å for Hf", "note": "The lattice lengths are the unstrained crystal's, and the bare levels the strained film's.", "hse06_gap_eV": 6.3, "r2scan_rvv10_gap_without_spin_orbit_coupling_eV": 5.16, "spin_orbit_coupling_included": true, "bare_ionisation_energy_eV": 7.46, "bare_electron_affinity_eV": 1.15}, "fit": "3 cells of HfO₂(100) on 1 of Cu₂ZnSnS₄(100), with [001] along [010], in 58.1 Å² and 171 atoms; the film is strained by +4.7% and +0.7% in the plane and −1.1% along its normal", "values": {"valence_offset_eV": -2.86, "conduction_offset_eV": 2.12, "work_of_separation_J_per_m2": 0.62, "shortest_distance_across_A": 1.69, "interface_dipole_eV": -1.08, "alignment": "straddling (type I), with the lower conduction edge in Cu₂ZnSnS₄ and the higher valence edge in Cu₂ZnSnS₄"}, "standard_errors": {}, "definitions": {"valence_offset_eV": "The film's valence edge less the substrate's.", "conduction_offset_eV": "The film's conduction edge less the substrate's.", "work_of_separation_J_per_m2": "The energy to part the interface into two relaxed slabs, with the film still strained.", "shortest_distance_across_A": "The shortest distance between an atom of the substrate and one of the film.", "interface_dipole_eV": "How far joining raises the film's levels against the substrate's, from where a common vacuum level puts them."}, "search": ["the learned potential PET-MAD, with D3's dispersion, relaxed 32 placings of 2 pairs of endings, and has a work of separation of 0.45 J/m² for this one", "Cu₂ZnSnS₄ ends, before relaxing and in one cell of its face, in S₂, Cu₂ZnSn at 1.4 Å, S₄ at 2.8 Å (the cut goes through a plane of S₄, and leaves it partly filled, with S₂)", "HfO₂ ends, before relaxing and in one cell of its face, in HfO₂, HfO₂ at 1.8 Å"], "other_endings": ["in the same DFT with Cu₂ZnSnS₄ ending in another arrangement of the same planes, which ranks 0.06 J/m² behind: valence offset −2.05 eV, conduction offset +2.93 eV, dipole −1.13 eV and work of separation 0.52 J/m², with a bare ionisation energy of 6.54 eV for Cu₂ZnSnS₄ and O–Sn nearest across (its joined cell's furthest atom, of Zn, moved 1.22 Å; less sure, for a rearranged joined cell)"], "bonding": "shortest distance across 1.69 Å (O–S, the film's atom first); contacts within 1.17 times their covalent radii and 0.7 Å of both atoms' shortest: O–S 1.7 per nm² at 1.69 Å, Hf–S 1.7 per nm² at 2.48 Å", "structure": {"cell_A": [[5.396, 0.0, 0.0], [0.0, 10.769, 0.0], [0.0, 0.0, 57.6]], "symbols": "S S Cu Cu Zn Sn S S S S Cu Cu Zn Sn S S S S Cu Cu Zn Sn S S S S Cu Cu Zn Sn S S S S Cu Cu Zn Sn S S S S Cu Cu Zn Sn S S S S Cu Cu Zn Sn S S S S Cu Cu Zn Sn S S S S Cu Cu Zn Sn S S Hf O O Hf O O Hf O O Hf O O Hf O O Hf O O Hf O O Hf O O Hf O O Hf O O Hf O O Hf O O Hf O O Hf O O Hf O O Hf O O Hf O O Hf O O Hf O O Hf O O Hf O O Hf O O Hf O O Hf O O Hf O O Hf O O Hf O O Hf O O Hf O O Hf O O Hf O O Hf O O Hf O O", "substrate_atoms": 72, "positions_from_the_learned_potential_A": [[3.37, 6.27, 6.88], [1.84, 4.8, 6.78], [0.35, 10.39, 8.76], [2.26, 3.33, 8.37], [5.39, 5.52, 8.17], [2.12, 8.34, 7.99], [1.5, 1.41, 9.3], [4.07, 4.08, 9.45], [4.01, 9.3, 9.46], [1.25, 6.74, 9.67], [2.71, 5.37, 10.77], [5.34, 8.12, 10.92], [2.77, 10.75, 10.76], [0.04, 2.68, 10.85], [4.07, 6.67, 12.12], [1.29, 9.52, 12.13], [1.46, 4.08, 12.23], [4.01, 1.29, 12.25], [5.4, 0.0, 13.53], [2.7, 2.69, 13.53], [5.4, 5.38, 13.53], [2.7, 8.08, 13.53], [1.39, 1.3, 14.8], [3.97, 4.08, 14.83], [4.13, 9.47, 14.92], [1.31, 6.68, 14.95], [2.7, 5.38, 16.22], [5.4, 8.08, 16.22], [2.7, 0.0, 16.22], [5.4, 2.69, 16.22], [4.09, 6.68, 17.49], [1.27, 9.47, 17.53], [1.43, 4.08, 17.62], [4.0, 1.3, 17.65], [5.4, 0.0, 18.92], [2.7, 2.69, 18.92], [5.4, 5.38, 18.92], [2.7, 8.08, 18.92], [1.39, 1.3, 20.19], [3.97, 4.08, 20.23], [4.13, 9.47, 20.31], [1.31, 6.68, 20.35], [2.7, 5.38, 21.62], [5.4, 8.08, 21.62], [2.7, 0.0, 21.62], [5.4, 2.69, 21.62], [4.09, 6.68, 22.89], [1.27, 9.47, 22.92], [1.43, 4.08, 23.01], [4.0, 1.3, 23.05], [5.4, 0.0, 24.32], [2.7, 2.69, 24.32], [5.4, 5.38, 24.32], [2.7, 8.08, 24.32], [1.35, 1.34, 25.54], [4.0, 4.05, 25.63], [4.12, 9.48, 25.68], [1.29, 6.69, 25.72], [2.7, 5.38, 26.98], [5.34, 8.04, 27.06], [2.62, 0.02, 26.94], [0.04, 2.69, 27.12], [4.01, 6.68, 28.25], [1.35, 9.42, 28.21], [1.54, 4.09, 28.42], [3.93, 1.25, 28.47], [4.91, 10.15, 29.16], [3.18, 3.07, 29.56], [0.05, 5.53, 29.69], [3.06, 8.43, 29.86], [4.5, 3.99, 30.99], [1.14, 7.22, 30.72], [0.64, 7.32, 50.47], [1.77, 9.12, 50.82], [4.69, 9.12, 50.76], [3.27, 9.12, 49.29], [2.11, 7.32, 49.04], [4.72, 7.32, 48.95], [0.06, 7.32, 47.03], [0.99, 9.12, 47.04], [3.7, 9.12, 47.22], [2.66, 9.12, 45.4], [1.66, 7.32, 45.4], [4.35, 7.32, 45.4], [5.38, 7.32, 43.64], [0.98, 9.11, 43.64], [3.68, 9.11, 43.64], [2.66, 9.12, 41.88], [1.66, 7.32, 41.88], [4.35, 7.32, 41.88], [5.38, 7.32, 40.11], [0.98, 9.11, 40.11], [3.68, 9.11, 40.11], [2.66, 9.12, 38.35], [1.66, 7.32, 38.35], [4.35, 7.32, 38.35], [0.07, 7.3, 36.69], [0.95, 9.1, 36.79], [3.61, 9.16, 36.6], [3.13, 9.08, 34.52], [1.91, 7.32, 34.77], [4.62, 7.55, 34.91], [0.38, 7.33, 33.23], [1.64, 9.14, 33.02], [4.49, 9.19, 32.95], [0.64, 0.14, 50.47], [1.77, 1.94, 50.82], [4.69, 1.94, 50.76], [3.27, 1.94, 49.29], [2.11, 0.14, 49.04], [4.72, 0.14, 48.95], [0.06, 0.14, 47.03], [0.99, 1.94, 47.04], [3.7, 1.94, 47.22], [2.66, 1.94, 45.4], [1.66, 0.14, 45.4], [4.35, 0.14, 45.4], [5.38, 0.14, 43.64], [0.98, 1.93, 43.64], [3.68, 1.93, 43.64], [2.66, 1.94, 41.88], [1.66, 0.14, 41.88], [4.35, 0.14, 41.88], [5.38, 0.14, 40.11], [0.98, 1.93, 40.11], [3.68, 1.93, 40.11], [2.66, 1.94, 38.35], [1.66, 0.14, 38.35], [4.35, 0.14, 38.35], [0.06, 0.12, 36.71], [0.92, 1.95, 36.74], [3.66, 1.99, 36.54], [3.12, 1.86, 34.51], [1.91, 0.13, 34.86], [4.57, 0.06, 34.89], [0.47, 0.04, 33.33], [1.66, 1.76, 32.88], [4.54, 1.75, 33.06], [0.64, 3.73, 50.47], [1.77, 5.53, 50.82], [4.69, 5.53, 50.76], [3.27, 5.53, 49.29], [2.11, 3.73, 49.04], [4.72, 3.73, 48.95], [0.06, 3.73, 47.03], [0.99, 5.53, 47.04], [3.7, 5.53, 47.22], [2.66, 5.53, 45.4], [1.66, 3.73, 45.4], [4.35, 3.73, 45.4], [5.38, 3.73, 43.64], [0.98, 5.52, 43.64], [3.68, 5.52, 43.64], [2.66, 5.53, 41.88], [1.66, 3.73, 41.88], [4.35, 3.73, 41.88], [5.38, 3.73, 40.11], [0.98, 5.52, 40.11], [3.68, 5.52, 40.11], [2.66, 5.53, 38.35], [1.66, 3.73, 38.35], [4.35, 3.73, 38.35], [5.36, 3.73, 36.62], [0.98, 5.49, 36.66], [3.67, 5.49, 36.52], [2.93, 5.53, 34.5], [1.99, 3.57, 34.67], [4.6, 3.75, 34.68], [0.5, 3.44, 33.16], [1.24, 5.4, 33.17], [4.07, 6.12, 33.01]], "relaxed_positions_A": [[3.37, 6.27, 6.88], [1.84, 4.8, 6.78], [0.35, 10.39, 8.76], [2.26, 3.33, 8.37], [5.39, 5.52, 8.17], [2.12, 8.34, 7.99], [1.5, 1.41, 9.3], [4.07, 4.08, 9.45], [4.01, 9.3, 9.46], [1.25, 6.74, 9.67], [2.71, 5.37, 10.77], [5.34, 8.12, 10.92], [2.77, 10.75, 10.76], [0.04, 2.68, 10.85], [4.07, 6.67, 12.12], [1.29, 9.52, 12.13], [1.46, 4.08, 12.23], [4.01, 1.29, 12.25], [5.4, 0.0, 13.53], [2.7, 2.69, 13.53], [5.4, 5.38, 13.53], [2.7, 8.08, 13.53], [1.39, 1.3, 14.8], [3.97, 4.08, 14.83], [4.13, 9.47, 14.92], [1.31, 6.68, 14.95], [2.7, 5.38, 16.22], [5.4, 8.08, 16.22], [2.7, 0.0, 16.22], [5.4, 2.69, 16.22], [4.09, 6.68, 17.49], [1.27, 9.47, 17.53], [1.43, 4.08, 17.62], [4.0, 1.3, 17.65], [5.4, 0.0, 18.92], [2.7, 2.69, 18.92], [5.4, 5.38, 18.92], [2.7, 8.08, 18.92], [1.39, 1.3, 20.19], [3.97, 4.08, 20.23], [4.13, 9.47, 20.31], [1.31, 6.68, 20.35], [2.7, 5.38, 21.62], [5.4, 8.08, 21.62], [2.7, 0.0, 21.62], [5.4, 2.69, 21.62], [4.09, 6.68, 22.89], [1.27, 9.47, 22.92], [1.43, 4.08, 23.01], [4.0, 1.3, 23.05], [5.4, 0.0, 24.32], [2.7, 2.69, 24.32], [5.4, 5.38, 24.32], [2.7, 8.08, 24.32], [1.33, 1.36, 25.58], [3.94, 4.1, 25.65], [4.07, 9.56, 25.72], [1.25, 6.73, 25.73], [2.6, 5.4, 27.02], [5.37, 8.15, 27.03], [2.59, 0.09, 27.03], [-0.04, 2.71, 27.06], [3.95, 6.8, 28.18], [1.29, 9.51, 28.31], [1.38, 4.11, 28.47], [3.81, 1.54, 28.62], [4.94, 10.51, 29.11], [3.01, 3.4, 29.83], [-0.05, 5.64, 29.49], [3.14, 8.56, 29.82], [4.35, 4.36, 31.31], [1.47, 6.86, 30.64], [0.7, 7.0, 50.21], [1.83, 8.8, 50.57], [4.75, 8.8, 50.5], [3.33, 8.8, 49.03], [2.17, 7.0, 48.79], [4.78, 7.0, 48.69], [0.12, 7.0, 46.78], [1.05, 8.8, 46.79], [3.77, 8.8, 46.96], [2.72, 8.8, 45.14], [1.72, 7.0, 45.14], [4.41, 7.0, 45.14], [5.44, 7.0, 43.38], [1.04, 8.79, 43.38], [3.75, 8.79, 43.38], [2.72, 8.8, 41.62], [1.72, 7.0, 41.62], [4.41, 7.0, 41.62], [5.44, 7.0, 39.86], [1.04, 8.79, 39.86], [3.75, 8.79, 39.86], [2.72, 8.8, 38.09], [1.72, 7.0, 38.09], [4.41, 7.0, 38.09], [0.09, 7.01, 36.41], [1.03, 8.78, 36.47], [3.77, 8.74, 36.31], [3.32, 8.8, 34.29], [2.07, 7.09, 34.51], [4.65, 6.94, 34.51], [0.66, 7.17, 32.96], [1.88, 8.91, 32.77], [4.75, 8.86, 32.81], [0.7, -0.18, 50.21], [1.83, 1.62, 50.57], [4.75, 1.62, 50.5], [3.33, 1.62, 49.03], [2.17, -0.18, 48.79], [4.78, -0.18, 48.69], [0.12, -0.18, 46.78], [1.05, 1.62, 46.79], [3.77, 1.62, 46.96], [2.72, 1.62, 45.14], [1.72, -0.18, 45.14], [4.41, -0.18, 45.14], [5.44, -0.18, 43.38], [1.04, 1.61, 43.38], [3.75, 1.61, 43.38], [2.72, 1.62, 41.62], [1.72, -0.18, 41.62], [4.41, -0.18, 41.62], [5.44, -0.18, 39.86], [1.04, 1.61, 39.86], [3.75, 1.61, 39.86], [2.72, 1.62, 38.09], [1.72, -0.18, 38.09], [4.41, -0.18, 38.09], [0.17, -0.17, 36.48], [1.04, 1.65, 36.48], [3.79, 1.67, 36.3], [3.32, 1.58, 34.27], [2.09, -0.15, 34.62], [4.72, -0.2, 34.63], [0.69, -0.19, 33.11], [1.89, 1.51, 32.67], [4.77, 1.49, 32.8], [0.7, 3.41, 50.21], [1.83, 5.21, 50.57], [4.75, 5.21, 50.5], [3.33, 5.21, 49.03], [2.17, 3.41, 48.79], [4.78, 3.41, 48.69], [0.12, 3.41, 46.78], [1.05, 5.21, 46.79], [3.77, 5.21, 46.96], [2.72, 5.21, 45.14], [1.72, 3.41, 45.14], [4.41, 3.41, 45.14], [5.44, 3.41, 43.38], [1.04, 5.2, 43.38], [3.75, 5.2, 43.38], [2.72, 5.21, 41.62], [1.72, 3.41, 41.62], [4.41, 3.41, 41.62], [5.44, 3.41, 39.86], [1.04, 5.2, 39.86], [3.75, 5.2, 39.86], [2.72, 5.21, 38.09], [1.72, 3.41, 38.09], [4.41, 3.41, 38.09], [5.48, 3.42, 36.41], [1.07, 5.21, 36.34], [3.75, 5.18, 36.3], [3.02, 5.23, 34.36], [2.14, 3.28, 34.51], [4.72, 3.46, 34.46], [0.7, 3.17, 33.0], [1.32, 5.14, 33.08], [4.06, 5.55, 32.47]], "largest_force_eV_per_A": 0.047}, "notes_on_the_results": {"known_limit": "Our DFT code often warns that a k-mesh, which is shifted off Γ, lacks the crystal's symmetry. For 107 bulk crystals with that warning, the HSE06 gaps were within 0.1 eV of VASP's. Its effect on the slabs is untested. ", "warnings": ["Cu₂ZnSnS₄'s bare levels, and so the dipole, are those of its partly filled plane, and may be far from a real surface's. So may the line-up, where the crystals hardly bond."]}, "run_times": ["structure search with the learned potential PET-MAD and D3 (171 atoms): 382 s on 16 vCPUs (AMD EPYC).", "r²SCAN+rVV10 potentials and edges of a bulk crystal in our DFT code, 2 runs (6 to 8 atoms): 4 to 14 s each on 16 vCPUs (AMD EPYC).", "HSE06 band edges of a bulk crystal in our DFT code, 2 runs (6 to 8 atoms): 7 to 19 s each on 16 vCPUs (AMD EPYC).", "r²SCAN+rVV10 relaxation of a slab in our DFT code, 5 runs (72 to 171 atoms): 99 to 2,279 s each on 16 vCPUs (AMD EPYC, Intel Xeon).", "r²SCAN+rVV10 single point of a slab in our DFT code, 5 runs (72 to 171 atoms): 31 to 287 s each on 16 vCPUs (AMD EPYC)."]}